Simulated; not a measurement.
{"material": "I4mm BaSrTi₂O₆(110) [perovskite (100)] on R-3m Ba₂NF(10-14)", "family": "junctions of semiconductors and insulators", "design": {"substrate": "Ba2NF", "film": "BaSrTi2O6", "fit": 1}, "method": "One abrupt interface between two stoichiometric slabs in vacuum, at 0 K, with the film strained to the substrate. Indices are on the axes of each space group's standard setting. Each crystal was relaxed beforehand in r²SCAN+rVV10 in VASP. The learned potential PET-MAD ranked its faces and endings, and with D3 chose the arrangement, and but for magnetic metals and some other magnets set the film's thinning and inner displacements and each slab's far face, which DFT holds as they are. r²SCAN+rVV10 in our DFT code (PAW, 480 eV, dipole correction) relaxed up to 6 Å on each side of the interface, and the same atoms of each slab alone, for up to three pairs of endings. The values are those of the pair with the highest work of separation less the cost of its two cuts, which is the potential's less what the bare slabs gain in DFT. Band edges are those of the unstrained bulk crystals in HSE06, plus any spin–orbit shift from r²SCAN in VASP, lined up by the atoms' potentials in each slab's middle, and followed to the interface along any field there.", "check_against_measurements": {"summary": "The valence offsets were compared with published measurements on 103 pairs, whatever face was measured, and the conduction offsets on 40, many of them derived from measured gaps. They were 0.91 and 0.93 eV off (root mean square). Half of the valence offsets were within 0.38 eV, but 19 missed by over 1 eV, and the worst by 3.9 eV. Sorted afterwards, those with a face that is said to be made neutral by a partly filled plane, or with a warning of a field, did no better than predicting no change, and those with a gap of over 6 eV were about 1.2 eV off. The work and the dipole are unchecked. About a fifth of the library was added after this comparison: most of its magnets, ordered alloys and semimetals, every crystal of over 24 atoms, and those with Pr, Nd or a noble gas.", "properties": {"valence offset": {"bar": "missed, with a mean error in a change of 0.92 eV, against a bar of 0.35 and 1.76 for predicting no change", "least_change_taken_as_resolved": "0.95 eV"}, "conduction offset": {"bar": "missed, with a mean error in a change of 0.70 eV, against a bar of 0.35 and 1.42 for predicting no change", "least_change_taken_as_resolved": "0.95 eV"}}}, "known_limit": "Our DFT code often warns that a k-mesh, which is shifted off Γ, lacks the crystal's symmetry. For 107 bulk crystals with that warning, the HSE06 gaps were within 0.1 eV of VASP's. Its effect on the slabs is untested.", "warnings": ["BaSrTi₂O₆ is a small ordered cell, which stands for a crystal whose mixed atoms are usually disordered. Its gap and band edges may differ from a random one's by a few tenths of an eV.", "Nothing tests how far the two crystals would react in time, or whether this interface could be grown. Other faces, endings or oxygen contents can give very different values."], "caution": "Some of these results are doubtful; see the notes after them.", "substrate": {"formula": "Ba2NF", "space_group": "R-3m", "lattice_lengths_A": [3.977, 3.977, 19.709], "face": "(10-14)", "cells_in_the_ending": 1, "outer_planes_before_relaxing": "Ba₂NF, Ba₂NF at 2.9 Å", "on_the_relaxed_bare_face": "each element's outermost atom lies at a depth of 0.0 Å for Ba, 0.2 Å for F and 0.4 Å for N", "hse06_gap_eV": 1.84, "r2scan_rvv10_gap_without_spin_orbit_coupling_eV": 1.1, "spin_orbit_coupling_included": true, "bare_ionisation_energy_eV": 2.84, "bare_electron_affinity_eV": 1.0}, "film": {"formula": "BaSrTi2O6", "space_group": "I4mm", "lattice_lengths_A": [5.577, 5.577, 7.928], "face": "(110)", "cells_in_the_ending": 1, "outer_planes_before_relaxing": "Ti₂O₄, BaSrO₂ at 2.0 Å", "on_the_relaxed_bare_face": "each element's outermost atom lies at a depth of 0.0 Å for O, 0.1 Å for Ti, 1.8 Å for Sr and 1.9 Å for Ba", "note": "The lattice lengths are the unstrained crystal's, and the bare levels the strained film's.", "hse06_gap_eV": 3.31, "r2scan_rvv10_gap_without_spin_orbit_coupling_eV": 2.23, "spin_orbit_coupling_included": true, "bare_ionisation_energy_eV": 7.39, "bare_electron_affinity_eV": 4.08}, "fit": "2 cells of BaSrTi₂O₆(110) on 2 of Ba₂NF(10-14), with [1-10] along [1-210], in 63.7 Å² and 164 atoms; the film is strained by +1.1% and +0.8% in the plane and −0.2% along its normal", "values": {"valence_offset_eV": -1.99, "conduction_offset_eV": -0.52, "work_of_separation_J_per_m2": 3.1, "shortest_distance_across_A": 1.82, "interface_dipole_eV": 2.56, "alignment": "staggered (type II), with the lower conduction edge in BaSrTi₂O₆ and the higher valence edge in Ba₂NF"}, "standard_errors": {}, "definitions": {"valence_offset_eV": "The film's valence edge less the substrate's.", "conduction_offset_eV": "The film's conduction edge less the substrate's.", "work_of_separation_J_per_m2": "The energy to part the interface into two relaxed slabs, with the film still strained.", "shortest_distance_across_A": "The shortest distance between an atom of the substrate and one of the film.", "interface_dipole_eV": "How far joining raises the film's levels against the substrate's, from where a common vacuum level puts them."}, "search": ["the learned potential PET-MAD, with D3's dispersion, relaxed 32 placings of 2 pairs of endings, and has a work of separation of 3.16 J/m² for this one", "Ba₂NF ends, before relaxing and in one cell of its face, in Ba₂NF, Ba₂NF at 2.9 Å", "BaSrTi₂O₆ ends, before relaxing and in one cell of its face, in Ti₂O₄, BaSrO₂ at 2.0 Å", "BaSrTi₂O₆'s indices are on its ordered cell's axes, and its (110) is the (100) face of its parent perovskite"], "other_endings": [], "bonding": "shortest distance across 1.82 Å (Ti–N, the film's atom first); contacts within 1.17 times their covalent radii and 0.7 Å of both atoms' shortest: Ti–N 3.1 per nm² at 1.82 Å, Ti–F 3.1 per nm² at 2.40 Å, O–Ba 25.1 per nm² at 2.73–2.86 Å", "structure": {"cell_A": [[7.954, 0.0, 0.0], [0.0, 8.015, 0.0], [0.0, 0.0, 53.76]], "symbols": "Ba N F Ba Ba N F Ba Ba N F Ba Ba N F Ba Ba N F Ba Ba N F Ba Ba N F Ba Ba N F Ba Ba N F Ba Ba N F Ba Ba N F Ba Ba N F Ba Ba N F Ba Ba N F Ba Ba N F Ba Ba N F Ba Ba Sr O O O Ti Ti O O O Ba Sr O O O Ti Ti O O O Ba Sr O O O Ti Ti O O O Ba Sr O O O Ti Ti O O O Ba Sr O O O Ti Ti O O O Ba Sr O O O Ti Ti O O O Ba Sr O O O Ti Ti O O O Ba Sr O O O Ti Ti O O O Ba Sr O O O Ti Ti O O O Ba Sr O O O Ti Ti O O O", "substrate_atoms": 64, "positions_from_the_learned_potential_A": [[0.0, 0.51, 7.04], [1.99, 2.2, 7.38], [2.0, 6.34, 7.22], [3.97, 4.15, 7.26], [1.98, 2.36, 9.93], [3.98, 4.27, 9.95], [3.98, 0.23, 9.83], [1.99, 6.12, 10.05], [0.0, 4.28, 12.75], [1.99, 6.17, 12.83], [1.99, 2.16, 12.83], [3.98, 0.04, 12.91], [1.99, 6.25, 15.57], [3.98, 0.12, 15.65], [3.98, 4.13, 15.65], [1.99, 2.01, 15.73], [0.0, 0.21, 18.4], [1.99, 2.1, 18.48], [1.99, 6.1, 18.48], [3.98, 3.98, 18.56], [1.99, 2.18, 21.22], [3.98, 4.07, 21.3], [3.98, 0.06, 21.3], [1.99, 5.96, 21.38], [7.95, 4.16, 24.02], [2.0, 6.04, 24.07], [2.0, 2.0, 24.24], [3.98, 7.84, 24.25], [1.99, 5.99, 27.07], [0.0, 0.0, 27.01], [0.01, 3.96, 26.83], [1.99, 1.97, 27.12], [3.98, 0.51, 7.04], [5.97, 2.2, 7.38], [5.98, 6.34, 7.22], [7.95, 4.15, 7.26], [5.96, 2.36, 9.93], [7.95, 4.27, 9.95], [0.01, 0.23, 9.83], [5.96, 6.12, 10.05], [3.98, 4.28, 12.75], [5.97, 6.17, 12.83], [5.97, 2.16, 12.83], [7.95, 0.04, 12.91], [5.97, 6.25, 15.57], [7.95, 0.12, 15.65], [7.95, 4.13, 15.65], [5.97, 2.01, 15.73], [3.98, 0.21, 18.4], [5.97, 2.1, 18.48], [5.97, 6.1, 18.48], [7.95, 3.98, 18.56], [5.97, 2.18, 21.22], [7.95, 4.07, 21.3], [7.95, 0.06, 21.3], [5.97, 5.96, 21.38], [3.98, 4.16, 24.02], [5.97, 6.04, 24.05], [5.98, 2.01, 24.25], [7.95, 7.84, 24.24], [5.97, 5.99, 27.08], [3.98, 0.0, 27.01], [3.99, 3.96, 26.83], [5.97, 1.97, 27.11], [1.95, 5.94, 46.72], [1.93, 1.89, 46.44], [7.93, 4.0, 46.72], [4.05, 4.06, 46.72], [2.0, 7.99, 44.78], [3.91, 7.91, 44.83], [7.9, 7.92, 44.84], [3.96, 6.02, 44.8], [0.0, 6.02, 44.83], [2.0, 3.98, 44.84], [1.96, 1.94, 42.79], [1.93, 5.91, 42.8], [3.97, 4.01, 42.82], [0.05, 4.04, 42.82], [2.03, 4.01, 40.88], [7.88, 7.9, 40.87], [3.9, 7.9, 40.87], [0.02, 6.04, 40.89], [4.0, 6.04, 40.87], [2.03, 8.01, 40.87], [1.96, 5.95, 38.91], [1.94, 1.91, 38.9], [0.01, 4.02, 38.91], [4.01, 4.02, 38.91], [2.03, 0.0, 36.95], [3.9, 7.9, 36.94], [7.88, 7.9, 36.93], [4.0, 6.04, 36.95], [0.02, 6.04, 36.93], [2.03, 4.01, 36.94], [1.96, 1.94, 34.97], [1.94, 5.92, 34.97], [3.98, 4.02, 34.98], [0.03, 4.02, 34.98], [2.03, 4.01, 32.99], [7.9, 7.9, 32.98], [3.92, 7.9, 32.98], [0.02, 6.0, 33.01], [3.99, 6.0, 33.0], [2.02, 8.0, 33.02], [1.97, 6.04, 31.02], [1.96, 1.8, 31.04], [0.01, 4.0, 31.0], [4.0, 4.01, 31.0], [2.0, 0.01, 29.06], [3.98, 7.98, 28.82], [0.0, 7.98, 28.82], [4.01, 5.93, 28.99], [7.95, 5.92, 28.98], [2.01, 3.98, 28.96], [5.93, 1.93, 46.72], [5.91, 5.9, 46.44], [3.95, 8.01, 46.72], [0.07, 0.05, 46.72], [5.98, 3.98, 44.78], [7.89, 3.91, 44.83], [3.92, 3.91, 44.84], [7.94, 2.01, 44.8], [3.98, 2.01, 44.83], [5.98, 7.99, 44.84], [5.94, 5.95, 42.79], [5.91, 1.9, 42.8], [7.95, 0.0, 42.82], [4.03, 0.03, 42.82], [6.0, 0.0, 40.88], [3.9, 3.89, 40.87], [7.88, 3.89, 40.87], [4.0, 2.04, 40.89], [0.02, 2.04, 40.87], [6.0, 4.01, 40.87], [5.93, 1.94, 38.91], [5.91, 5.92, 38.9], [3.98, 0.01, 38.91], [0.03, 0.01, 38.91], [6.0, 4.01, 36.95], [7.88, 3.89, 36.94], [3.9, 3.89, 36.93], [0.02, 2.04, 36.95], [4.0, 2.04, 36.93], [6.0, 8.01, 36.94], [5.93, 5.95, 34.97], [5.91, 1.91, 34.97], [0.01, 0.01, 34.98], [4.01, 0.01, 34.98], [5.99, 8.01, 33.03], [3.89, 3.91, 33.07], [7.87, 3.91, 33.07], [3.99, 2.06, 33.01], [0.02, 2.06, 33.0], [6.01, 4.0, 32.98], [5.95, 1.89, 31.04], [5.93, 6.1, 31.01], [3.99, 8.01, 31.11], [0.02, 8.01, 31.11], [5.99, 3.99, 28.95], [7.93, 3.98, 29.22], [3.95, 3.98, 29.22], [0.03, 2.06, 29.0], [3.98, 2.06, 29.0], [5.97, 7.97, 29.06]], "relaxed_positions_A": [[0.0, 0.51, 7.04], [1.99, 2.2, 7.38], [2.0, 6.34, 7.22], [3.97, 4.15, 7.26], [1.98, 2.36, 9.93], [3.98, 4.27, 9.95], [3.98, 0.23, 9.83], [1.99, 6.12, 10.05], [0.0, 4.28, 12.75], [1.99, 6.17, 12.83], [1.99, 2.16, 12.83], [3.98, 0.04, 12.91], [1.99, 6.25, 15.57], [3.98, 0.12, 15.65], [3.98, 4.13, 15.65], [1.99, 2.01, 15.73], [0.0, 0.21, 18.4], [1.99, 2.1, 18.48], [1.99, 6.1, 18.48], [3.98, 3.98, 18.56], [1.99, 2.18, 21.22], [3.98, 4.07, 21.3], [3.98, 0.06, 21.3], [1.99, 5.96, 21.38], [7.95, 4.16, 24.03], [1.99, 6.06, 24.07], [1.99, 2.03, 24.24], [3.98, 7.88, 24.22], [1.99, 6.0, 27.05], [0.0, 0.02, 26.98], [0.01, 3.96, 26.81], [1.99, 1.98, 27.11], [3.98, 0.51, 7.04], [5.97, 2.2, 7.38], [5.98, 6.34, 7.22], [7.95, 4.15, 7.26], [5.96, 2.36, 9.93], [7.95, 4.27, 9.95], [0.01, 0.23, 9.83], [5.96, 6.12, 10.05], [3.98, 4.28, 12.75], [5.97, 6.17, 12.83], [5.97, 2.16, 12.83], [7.95, 0.04, 12.91], [5.97, 6.25, 15.57], [7.95, 0.12, 15.65], [7.95, 4.13, 15.65], [5.97, 2.01, 15.73], [3.98, 0.21, 18.4], [5.97, 2.1, 18.48], [5.97, 6.1, 18.48], [7.95, 3.98, 18.56], [5.97, 2.18, 21.22], [7.95, 4.07, 21.3], [7.95, 0.06, 21.3], [5.97, 5.96, 21.38], [3.98, 4.16, 24.03], [5.97, 6.06, 24.06], [5.97, 2.03, 24.26], [7.96, 7.88, 24.22], [5.97, 5.99, 27.05], [3.98, 0.02, 26.98], [3.98, 3.97, 26.81], [5.97, 1.98, 27.11], [1.95, 5.95, 46.72], [1.93, 1.9, 46.44], [7.93, 4.01, 46.72], [4.05, 4.07, 46.72], [2.0, 8.0, 44.77], [3.91, 7.92, 44.83], [7.9, 7.93, 44.83], [3.96, 6.03, 44.79], [0.0, 6.03, 44.83], [2.0, 3.99, 44.84], [1.96, 1.95, 42.79], [1.93, 5.92, 42.8], [3.97, 4.02, 42.82], [0.05, 4.05, 42.82], [2.03, 4.02, 40.88], [7.88, 7.91, 40.87], [3.9, 7.91, 40.87], [0.02, 6.05, 40.88], [4.0, 6.05, 40.87], [2.03, 8.02, 40.87], [1.96, 5.96, 38.9], [1.94, 1.92, 38.9], [0.01, 4.03, 38.91], [4.01, 4.03, 38.91], [2.03, 0.01, 36.94], [3.9, 7.91, 36.93], [7.88, 7.91, 36.93], [4.0, 6.05, 36.95], [0.03, 6.05, 36.93], [2.03, 4.02, 36.94], [1.96, 1.95, 34.97], [1.94, 5.93, 34.97], [3.98, 4.03, 34.97], [0.03, 4.03, 34.97], [2.03, 4.02, 32.98], [7.91, 7.9, 32.98], [3.93, 7.91, 32.98], [0.01, 6.01, 33.01], [3.99, 6.01, 32.99], [2.01, 8.0, 33.03], [1.97, 6.06, 31.01], [1.96, 1.81, 31.03], [0.0, 4.02, 31.0], [4.01, 4.02, 31.0], [1.99, 0.02, 29.05], [3.98, 7.99, 28.8], [0.0, 7.99, 28.8], [4.0, 5.94, 28.98], [7.95, 5.94, 28.97], [2.01, 3.99, 28.96], [5.93, 1.94, 46.72], [5.91, 5.91, 46.44], [3.96, 8.02, 46.72], [0.07, 0.06, 46.72], [5.98, 3.99, 44.77], [7.89, 3.92, 44.83], [3.92, 3.92, 44.83], [7.94, 2.02, 44.79], [3.98, 2.02, 44.83], [5.98, 8.0, 44.84], [5.94, 5.96, 42.79], [5.91, 1.91, 42.8], [7.95, 0.01, 42.82], [4.03, 0.04, 42.82], [6.0, 0.01, 40.88], [3.9, 3.9, 40.87], [7.88, 3.9, 40.87], [4.0, 2.05, 40.88], [0.03, 2.05, 40.87], [6.0, 4.02, 40.87], [5.93, 1.95, 38.9], [5.91, 5.93, 38.9], [3.98, 0.02, 38.91], [0.03, 0.02, 38.91], [6.0, 4.02, 36.94], [7.88, 3.9, 36.93], [3.9, 3.9, 36.93], [0.02, 2.05, 36.95], [4.0, 2.05, 36.93], [6.0, 8.02, 36.94], [5.93, 5.96, 34.97], [5.91, 1.92, 34.97], [0.01, 0.02, 34.97], [4.01, 0.02, 34.97], [5.99, 8.01, 33.03], [3.9, 3.93, 33.06], [7.87, 3.92, 33.06], [3.99, 2.06, 33.01], [0.01, 2.06, 33.0], [6.0, 4.01, 32.98], [5.95, 1.9, 31.03], [5.93, 6.11, 31.0], [3.98, 8.02, 31.11], [0.02, 8.02, 31.11], [5.98, 4.0, 28.95], [7.93, 3.99, 29.21], [3.96, 3.99, 29.21], [0.02, 2.06, 29.0], [3.97, 2.06, 28.99], [5.97, 7.98, 29.05]], "largest_force_eV_per_A": 0.011}, "notes_on_the_results": {"warnings": ["The slab of BaSrTi₂O₆ carries a field, by which its levels are put 0.22 eV lower at the interface than in its middle. The values are less sure for that.", "In the slab of BaSrTi₂O₆, the elements' potentials have shifted from the bulk's by amounts that differ by 0.29 eV, and their mean places its edges."]}, "run_times": ["structure search with the learned potential PET-MAD and D3 (164 atoms): 342 s on 16 vCPUs (AMD EPYC).", "r²SCAN+rVV10 potentials and edges of a bulk crystal in our DFT code, 2 runs (4 to 10 atoms): 5 to 10 s each on 16 vCPUs (AMD EPYC).", "HSE06 band edges of a bulk crystal in our DFT code, 2 runs (4 to 10 atoms): 5 to 11 s each on 16 vCPUs (AMD EPYC).", "r²SCAN+rVV10 relaxation of a slab in our DFT code, 3 runs (64 to 164 atoms): 62 to 281 s each on 16 vCPUs (AMD EPYC, Intel Xeon).", "r²SCAN+rVV10 single point of a slab in our DFT code, 3 runs (64 to 164 atoms): 39 to 282 s each on 16 vCPUs (AMD EPYC, Intel Xeon)."]}